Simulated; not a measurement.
{"material": "amorphous Si₆₉Y₂₃La₈ oxide", "family": "silicate, aluminate and oxynitride glasses", "design": {"Al": 0, "Mg": 0, "Sr": 0, "La": 8, "Y": 23, "Sc": 0, "Ta": 0, "Ti": 0, "nitrogen": 0}, "nominal_atomic_percent": {"Si": 24.25, "Y": 8.08, "La": 2.81, "O": 64.85}, "method": "One small cell of this glass, which a learned potential quenched from the melt. r²SCAN in the DFT code relaxed the atoms without spin, in a cell whose volume the potential had set, and HSE06 was run on the result. A gap lies between a cell's highest filled and lowest empty levels at Γ, so tail and defect states count. The formation energy is from the elements' crystals and O₂ and N₂ molecules, with no correction. The quench is many orders of magnitude faster than any real melt's, and the glass has no hydrogen or pores, so a deposited film may be denser or lighter. This composition may crystallise or unmix when it is really melted.", "check_against_measurements": "None of these values has been checked against measurements.", "atoms_in_the_cell": {"La": 2, "O": 50, "Si": 19, "Y": 6}, "shows_crystalline_order": false, "formation_energy_ev_per_atom": -3.169, "r2scan_gap_ev": 4.848, "hse06_gap_ev": 5.996, "relaxation": {"converged": true, "steps": 9, "energy_change_ev": -0.119, "largest_force_left_ev_per_angstrom": 0.033}, "structure_from_the_learned_potential": {"cubic_cell_side_angstrom": 10.358, "positions_angstrom": {"La": [[5.343, 0.11, 3.961], [7.045, 0.067, 9.754]], "O": [[9.203, 4.587, 3.247], [7.548, 5.771, 9.753], [10.17, 2.645, 6.129], [0.407, 9.069, 6.969], [2.607, 7.489, 2.862], [0.104, 2.101, 9.204], [0.877, 6.425, 7.247], [0.728, 9.347, 3.147], [3.14, 9.562, 4.507], [8.78, 10.259, 8.03], [9.195, 0.232, 5.349], [5.781, 9.334, 6.289], [2.941, 7.951, 7.005], [2.244, 10.043, 9.104], [3.839, 5.912, 1.195], [6.442, 7.856, 0.717], [5.339, 3.733, 6.304], [5.006, 6.522, 9.29], [8.725, 9.613, 0.526], [3.643, 5.11, 3.629], [7.565, 6.416, 2.663], [2.832, 3.182, 5.182], [9.635, 2.024, 3.578], [1.291, 7.626, 4.977], [6.5, 1.245, 2.094], [6.87, 8.146, 8.522], [3.511, 2.47, 2.768], [7.06, 4.756, 4.693], [10.105, 3.209, 1.215], [6.027, 6.701, 6.522], [3.262, 4.095, 7.401], [2.535, 6.202, 9.242], [0.299, 4.778, 9.05], [7.194, 9.041, 3.025], [3.674, 0.502, 0.986], [4.792, 10.108, 9.041], [1.325, 3.832, 3.184], [2.245, 2.678, 0.393], [0.497, 0.707, 1.021], [5.172, 7.334, 3.014], [0.264, 7.524, 9.608], [2.932, 1.731, 7.335], [6.85, 3.941, 2.153], [8.24, 8.316, 6.29], [7.38, 2.456, 10.308], [7.571, 2.296, 5.304], [3.569, 8.336, 0.259], [7.773, 4.005, 7.285], [4.688, 1.415, 5.71], [4.918, 2.853, 0.651]], "Si": [[3.911, 2.771, 6.397], [9.155, 1.877, 5.202], [0.676, 2.145, 0.354], [3.666, 6.787, 10.23], [10.186, 3.416, 2.83], [6.577, 6.998, 9.672], [1.961, 8.624, 3.846], [7.623, 4.914, 3.206], [6.648, 7.69, 2.363], [3.818, 6.464, 2.728], [6.439, 2.636, 1.272], [3.569, 2.13, 1.164], [1.387, 7.788, 6.549], [0.897, 6.258, 8.9], [6.947, 3.721, 5.954], [3.528, 9.861, 10.034], [2.846, 3.677, 3.676], [6.695, 8.11, 6.83], [9.209, 9.569, 6.638]], "Y": [[0.114, 9.68, 9.528], [3.737, 10.106, 6.971], [9.301, 10.17, 2.517], [1.274, 3.154, 7.6], [4.172, 5.957, 7.165], [8.572, 3.986, 9.235]]}}, "structure_relaxed_by_dft": {"cubic_cell_side_angstrom": 10.358, "positions_angstrom": {"La": [[5.306, 0.089, 3.948], [7.038, 0.104, 9.704]], "O": [[9.161, 4.55, 3.268], [7.528, 5.778, 9.804], [10.27, 2.548, 6.15], [0.39, 9.054, 6.958], [2.585, 7.506, 2.827], [0.054, 2.105, 9.226], [0.877, 6.426, 7.271], [0.688, 9.318, 3.187], [3.116, 9.535, 4.508], [8.79, 10.274, 8.01], [9.167, 0.203, 5.326], [5.8, 9.331, 6.332], [2.917, 7.991, 7.019], [2.222, 10.086, 9.091], [3.844, 5.923, 1.197], [6.426, 7.873, 0.732], [5.413, 3.648, 6.407], [5.005, 6.586, 9.301], [8.701, 9.663, 0.512], [3.628, 5.141, 3.622], [7.536, 6.387, 2.647], [2.925, 3.1, 5.097], [9.664, 2.006, 3.594], [1.31, 7.578, 4.981], [6.458, 1.239, 2.067], [6.925, 8.141, 8.534], [3.505, 2.552, 2.663], [7.003, 4.749, 4.703], [10.112, 3.179, 1.246], [6.019, 6.687, 6.548], [3.21, 4.169, 7.24], [2.551, 6.195, 9.243], [0.33, 4.771, 9.07], [7.205, 9.025, 3.028], [3.646, 0.518, 0.972], [4.779, 10.058, 9.062], [1.306, 3.869, 3.23], [2.224, 2.662, 0.312], [0.523, 0.677, 1.026], [5.152, 7.359, 3.023], [0.284, 7.514, 9.643], [3.05, 1.79, 7.39], [6.801, 3.913, 2.171], [8.241, 8.291, 6.286], [7.407, 2.482, 10.316], [7.654, 2.331, 5.339], [3.483, 8.353, 0.276], [7.856, 4.067, 7.277], [4.709, 1.387, 5.67], [4.927, 2.821, 0.553]], "Si": [[3.955, 2.782, 6.37], [9.21, 1.853, 5.224], [0.66, 2.117, 0.361], [3.66, 6.814, 10.237], [10.181, 3.409, 2.851], [6.586, 7.022, 9.69], [1.94, 8.605, 3.855], [7.581, 4.884, 3.214], [6.635, 7.681, 2.368], [3.8, 6.489, 2.719], [6.423, 2.628, 1.248], [3.559, 2.151, 1.086], [1.374, 7.78, 6.551], [0.905, 6.263, 8.913], [6.992, 3.728, 5.985], [3.494, 9.872, 10.028], [2.855, 3.691, 3.642], [6.704, 8.089, 6.841], [9.193, 9.553, 6.627]], "Y": [[0.094, 9.662, 9.519], [3.759, 10.118, 6.987], [9.287, 10.176, 2.516], [1.309, 3.126, 7.663], [4.125, 6.035, 7.207], [8.585, 4.023, 9.246]]}}, "run_times": ["a learned potential's quench at 7 K/ps in LAMMPS, 4 melts to a run, 4 runs (401 atoms): 4,152 to 4,268 s each on 4 vCPUs (AMD EPYC).", "a learned potential's quench of 6 small cells in LAMMPS (77 atoms): 247 s on 4 vCPUs (AMD EPYC).", "r²SCAN relaxation, 6 runs (77 to 82 atoms): 36 to 74 s each on 16 vCPUs (AMD EPYC, Intel Xeon).", "r²SCAN single point, 6 runs (77 to 82 atoms): 6 to 11 s each on 16 vCPUs (AMD EPYC, Intel Xeon).", "HSE06 single point, 6 runs (77 to 82 atoms): 11 to 22 s each on 16 vCPUs (AMD EPYC, Intel Xeon)."]}